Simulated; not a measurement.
{"series": "Br in conducting nitrides, between the sites", "what_changes": "the host", "about": "These values are gathered from the members' own records, and the series may have further members that aren't given here. A pair of members is compared in the methods that have both. The methods disagree on it if two put it in opposite orders, each by more than any stated margin, and it's otherwise too close to tell if one is within that margin. Signs are counted likewise. A percentage is null where the mean size is within the margin. Agreement between methods doesn't show that they're right.", "quantities": [{"quantity": "the static solution energy from the guest's element, in eV", "methods_and_checks": ["The guest's element is taken as Br₂ gas, which is not its standard state. Calculated in VASP, in an ideal crystal, at r²SCAN's structures, which began from learned potentials' searches. The other methods are single points. We found no sound measurement for this sort of guest and host, so these values are unchecked."], "members": [{"member": "TiN", "note": "In its lowest form the guest has taken a host atom's site, and pushed that atom out. Its own record lists a doubt.", "r²SCAN": 10.82, "r²SCAN+rVV10": 10.77, "PBEsol": 10.44, "RPBE": 10.42}, {"member": "Ti₂N", "r²SCAN": 3.88, "r²SCAN+rVV10": 3.65, "PBEsol": 3.52, "RPBE": 4.27}, {"member": "ordered TiAlN₂", "note": "In its lowest form the guest has taken a host atom's site, and pushed that atom out. Its own record lists a doubt.", "r²SCAN": 10.01, "r²SCAN+rVV10": 9.89, "PBEsol": 9.33, "RPBE": 9.52}, {"member": "ZrN", "note": "In its lowest form the guest has taken a host atom's site, and pushed that atom out. Its own record lists a doubt.", "r²SCAN": 8.91, "r²SCAN+rVV10": 8.79, "PBEsol": 8.93, "RPBE": 9.01}, {"member": "orthorhombic MoN", "note": "In its lowest form the guest has taken a host atom's site, and pushed that atom out. Its own record lists a doubt.", "r²SCAN": 7.94, "r²SCAN+rVV10": 7.88, "PBEsol": 7.94, "RPBE": 8.02}, {"member": "HfN", "note": "In its lowest form the guest has taken a host atom's site, and pushed that atom out. Its own record lists a doubt.", "r²SCAN": 10.1, "r²SCAN+rVV10": 10.04, "PBEsol": 10.06, "RPBE": 9.99}, {"member": "Ta₂N", "note": "This crystal has empty places, and in the lowest interstitial at least one of its atoms has left its own site, which may take a high barrier. By the quicker settings, the guest in the undisturbed crystal lies about 0.2 eV higher, and would have a higher solution energy, a stronger binding to vacancies and perhaps a lower barrier, by up to that much. Its own record lists a doubt.", "r²SCAN": 7.61, "r²SCAN+rVV10": 7.44, "PBEsol": 7.3, "RPBE": 7.86}, {"member": "Ta₄N₅", "note": "This crystal has empty places, and in the lowest interstitial at least one of its atoms has left its own site, which may take a high barrier. By the quicker settings, the guest in the undisturbed crystal lies about 1.3 eV higher, and would have a higher solution energy, a stronger binding to vacancies and perhaps a lower barrier, by up to that much. Its own record lists a doubt.", "r²SCAN": 6.48, "r²SCAN+rVV10": 6.18, "PBEsol": 6.29, "RPBE": 6.96}, {"member": "ε-TaN", "note": "In its lowest form the guest has taken a host atom's site, and pushed that atom out. Its own record lists a doubt.", "r²SCAN": 9.09, "r²SCAN+rVV10": 8.93, "PBEsol": 8.64, "RPBE": 9.05}, {"member": "θ-TaN", "note": "In its lowest form the guest has taken a host atom's site, and pushed that atom out. Its own record lists a doubt.", "r²SCAN": 11.79, "r²SCAN+rVV10": 11.69, "PBEsol": 11.36, "RPBE": 11.56}, {"member": "NbO-type WN", "note": "In its lowest form the guest has taken a host atom's site, and pushed that atom out. This crystal has empty places, and in the lowest interstitial at least one of its atoms has left its own site, which may take a high barrier. The values assume that such an atom stays near, though it may go off altogether and leave the guest with a vacancy. By the quicker settings, the guest in the undisturbed crystal lies about 4.9 eV higher, and would have a higher solution energy, a stronger binding to vacancies and perhaps a lower barrier, by up to that much. Its own record lists a doubt.", "r²SCAN": 5.18, "r²SCAN+rVV10": 4.97, "PBEsol": 4.75, "RPBE": 5.48}], "agreement": {"margin": 0.03, "all methods": {"on_each_member's_sign": {"agree": 11, "disagree": 0}, "on_each_pair's_order": {"agree": 54, "disagree": 1}}, "r²SCAN+rVV10 against r²SCAN": {"on_each_member's_sign": {"agree": 11, "disagree": 0}, "on_each_pair's_order": {"agree": 55, "disagree": 0}, "mean_difference": -0.144, "mean_absolute_difference_as_percent_of_the_mean_size": 1.7, "mean_absolute_difference_in_changes_between_members_as_percent_of_their_mean_size": 3.2}, "PBEsol against r²SCAN": {"on_each_member's_sign": {"agree": 11, "disagree": 0}, "on_each_pair's_order": {"agree": 54, "disagree": 1}, "mean_difference": -0.295, "mean_absolute_difference_as_percent_of_the_mean_size": 3.6, "mean_absolute_difference_in_changes_between_members_as_percent_of_their_mean_size": 8.9}, "RPBE against r²SCAN": {"on_each_member's_sign": {"agree": 11, "disagree": 0}, "on_each_pair's_order": {"agree": 55, "disagree": 0}, "mean_difference": 0.03, "mean_absolute_difference_as_percent_of_the_mean_size": 3.1, "mean_absolute_difference_in_changes_between_members_as_percent_of_their_mean_size": 13.3}}}, {"quantity": "the static migration barrier in the easiest direction, in eV", "methods_and_checks": ["Calculated in VASP, in an ideal crystal, at r²SCAN's structures, which began from learned potentials' searches. The other methods are single points. We found no sound measurement for this sort of guest and host, so these values are unchecked."], "members": [{"member": "TiN", "note": "In its lowest form the guest has taken a host atom's site, and pushed that atom out. With vacancies in equilibrium, r²SCAN has at most about 10^-27 of the guests as interstitials at 400 °C. Its own record lists a doubt.", "r²SCAN": 3.71, "r²SCAN+rVV10": 3.79, "PBEsol": 3.82, "RPBE": 3.36}, {"member": "Ti₂N", "note": "Its own record lists a doubt.", "r²SCAN": 0.08, "r²SCAN+rVV10": 0.09, "PBEsol": 0.1, "RPBE": 0.09}, {"member": "ordered TiAlN₂", "note": "In its lowest form the guest has taken a host atom's site, and pushed that atom out. With vacancies in equilibrium, r²SCAN has at most about 10^-15 of the guests as interstitials at 400 °C. Its own record lists a doubt.", "r²SCAN": 4.1, "r²SCAN+rVV10": 4.15, "PBEsol": 4.07, "RPBE": 3.66}, {"member": "ZrN", "note": "In its lowest form the guest has taken a host atom's site, and pushed that atom out. With vacancies in equilibrium, r²SCAN has at most about 10^-18 of the guests as interstitials at 400 °C. Its own record lists a doubt.", "r²SCAN": 2.8, "r²SCAN+rVV10": 2.86, "PBEsol": 2.77, "RPBE": 2.46}, {"member": "orthorhombic MoN", "note": "In its lowest form the guest has taken a host atom's site, and pushed that atom out. With vacancies in equilibrium, r²SCAN has at most about 10^-14 of the guests as interstitials at 400 °C. Its own record lists a doubt.", "r²SCAN": 4.8, "r²SCAN+rVV10": 4.87, "PBEsol": 4.95, "RPBE": 4.47}, {"member": "HfN", "note": "In its lowest form the guest has taken a host atom's site, and pushed that atom out. With vacancies in equilibrium, r²SCAN has at most about 10^-28 of the guests as interstitials at 400 °C. Its own record lists a doubt.", "r²SCAN": 2.73, "r²SCAN+rVV10": 2.8, "PBEsol": 2.63, "RPBE": 2.33}, {"member": "Ta₂N", "note": "This crystal has empty places, and in the lowest interstitial at least one of its atoms has left its own site, which may take a high barrier. By the quicker settings, the guest in the undisturbed crystal lies about 0.2 eV higher, and would have a higher solution energy, a stronger binding to vacancies and perhaps a lower barrier, by up to that much. With vacancies in equilibrium, r²SCAN has at most about 10^-25 of the guests as interstitials at 400 °C. Its own record lists a doubt.", "r²SCAN": 0.65, "r²SCAN+rVV10": 0.63, "PBEsol": 0.53, "RPBE": 0.58}, {"member": "Ta₄N₅", "note": "This crystal has empty places, and in the lowest interstitial at least one of its atoms has left its own site, which may take a high barrier. By the quicker settings, the guest in the undisturbed crystal lies about 1.3 eV higher, and would have a higher solution energy, a stronger binding to vacancies and perhaps a lower barrier, by up to that much. With vacancies in equilibrium, r²SCAN has at most about 10^-12 of the guests as interstitials at 400 °C. Its own record lists a doubt.", "r²SCAN": 3.02, "r²SCAN+rVV10": 3.22, "PBEsol": 3.17, "RPBE": 2.61}, {"member": "ε-TaN", "note": "In its lowest form the guest has taken a host atom's site, and pushed that atom out. With vacancies in equilibrium, r²SCAN has at most about 10^-13 of the guests as interstitials at 400 °C. Its own record lists a doubt.", "r²SCAN": 3.71, "r²SCAN+rVV10": 3.76, "PBEsol": 3.61, "RPBE": 3.33}, {"member": "θ-TaN", "note": "In its lowest form the guest has taken a host atom's site, and pushed that atom out. With vacancies in equilibrium, r²SCAN has at most about 10^-27 of the guests as interstitials at 400 °C. Its own record lists a doubt.", "r²SCAN": 5.43, "r²SCAN+rVV10": 5.45, "PBEsol": 5.26, "RPBE": 4.85}, {"member": "NbO-type WN", "note": "In its lowest form the guest has taken a host atom's site, and pushed that atom out. This crystal has empty places, and in the lowest interstitial at least one of its atoms has left its own site, which may take a high barrier. The values assume that such an atom stays near, though it may go off altogether and leave the guest with a vacancy. By the quicker settings, the guest in the undisturbed crystal lies about 4.9 eV higher, and would have a higher solution energy, a stronger binding to vacancies and perhaps a lower barrier, by up to that much. With vacancies in equilibrium, r²SCAN has at most about 10^-3 of the guests as interstitials at 400 °C. Its own record lists a doubt.", "r²SCAN": 5.27, "r²SCAN+rVV10": 5.16, "PBEsol": 4.53, "RPBE": 4.72}], "agreement": {"margin": 0.03, "all methods": {"on_each_member's_sign": {"agree": 11, "disagree": 0}, "on_each_pair's_order": {"agree": 53, "disagree": 1, "too_close_to_tell": 1}}, "r²SCAN+rVV10 against r²SCAN": {"on_each_member's_sign": {"agree": 11, "disagree": 0}, "on_each_pair's_order": {"agree": 54, "disagree": 0, "too_close_to_tell": 1}, "mean_difference": 0.0436, "mean_absolute_difference_as_percent_of_the_mean_size": 2.0, "mean_absolute_difference_in_changes_between_members_as_percent_of_their_mean_size": 4.1}, "PBEsol against r²SCAN": {"on_each_member's_sign": {"agree": 11, "disagree": 0}, "on_each_pair's_order": {"agree": 53, "disagree": 1, "too_close_to_tell": 1}, "mean_difference": -0.0782, "mean_absolute_difference_as_percent_of_the_mean_size": 4.7, "mean_absolute_difference_in_changes_between_members_as_percent_of_their_mean_size": 12.3}, "RPBE against r²SCAN": {"on_each_member's_sign": {"agree": 11, "disagree": 0}, "on_each_pair's_order": {"agree": 54, "disagree": 0, "too_close_to_tell": 1}, "mean_difference": -0.349, "mean_absolute_difference_as_percent_of_the_mean_size": 10.6, "mean_absolute_difference_in_changes_between_members_as_percent_of_their_mean_size": 9.8}}}, {"quantity": "log₁₀ of a lone interstitial's diffusivity in m²/s, in the fastest direction at 400 °C, by transition-state theory with the guest's own vibrations", "methods_and_checks": ["Calculated in VASP, in an ideal crystal, at r²SCAN's structures, which began from learned potentials' searches. The other methods are single points. We found no sound measurement for this sort of guest and host, so these values are unchecked."], "members": [{"member": "TiN", "note": "In its lowest form the guest has taken a host atom's site, and pushed that atom out. With vacancies in equilibrium, r²SCAN has at most about 10^-27 of the guests as interstitials at 400 °C. Its own record lists a doubt.", "r²SCAN": -35.7, "r²SCAN+rVV10": -36.2, "PBEsol": -36.4, "RPBE": -33.3}, {"member": "Ti₂N", "note": "Its own record lists a doubt.", "r²SCAN": -8.1, "r²SCAN+rVV10": -7.9, "PBEsol": -8.2, "RPBE": -8.2}, {"member": "ordered TiAlN₂", "note": "In its lowest form the guest has taken a host atom's site, and pushed that atom out. With vacancies in equilibrium, r²SCAN has at most about 10^-15 of the guests as interstitials at 400 °C. Its own record lists a doubt.", "r²SCAN": -38.2, "r²SCAN+rVV10": -38.6, "PBEsol": -38.0, "RPBE": -34.9}, {"member": "ZrN", "note": "In its lowest form the guest has taken a host atom's site, and pushed that atom out. With vacancies in equilibrium, r²SCAN has at most about 10^-18 of the guests as interstitials at 400 °C. Its own record lists a doubt.", "r²SCAN": -28.1, "r²SCAN+rVV10": -28.6, "PBEsol": -27.9, "RPBE": -25.6}, {"member": "orthorhombic MoN", "note": "In its lowest form the guest has taken a host atom's site, and pushed that atom out. With vacancies in equilibrium, r²SCAN has at most about 10^-14 of the guests as interstitials at 400 °C. Its own record lists a doubt.", "r²SCAN": -43.0, "r²SCAN+rVV10": -43.5, "PBEsol": -44.1, "RPBE": -40.3}, {"member": "HfN", "note": "In its lowest form the guest has taken a host atom's site, and pushed that atom out. With vacancies in equilibrium, r²SCAN has at most about 10^-28 of the guests as interstitials at 400 °C. Its own record lists a doubt.", "r²SCAN": -27.6, "r²SCAN+rVV10": -28.2, "PBEsol": -26.9, "RPBE": -24.7}, {"member": "Ta₂N", "note": "This crystal has empty places, and in the lowest interstitial at least one of its atoms has left its own site, which may take a high barrier. By the quicker settings, the guest in the undisturbed crystal lies about 0.2 eV higher, and would have a higher solution energy, a stronger binding to vacancies and perhaps a lower barrier, by up to that much. With vacancies in equilibrium, r²SCAN has at most about 10^-25 of the guests as interstitials at 400 °C. Its own record lists a doubt.", "r²SCAN": -12.5, "r²SCAN+rVV10": -12.3, "PBEsol": -11.5, "RPBE": -11.9}, {"member": "Ta₄N₅", "note": "This crystal has empty places, and in the lowest interstitial at least one of its atoms has left its own site, which may take a high barrier. By the quicker settings, the guest in the undisturbed crystal lies about 1.3 eV higher, and would have a higher solution energy, a stronger binding to vacancies and perhaps a lower barrier, by up to that much. With vacancies in equilibrium, r²SCAN has at most about 10^-12 of the guests as interstitials at 400 °C. Its own record lists a doubt.", "r²SCAN": -28.4, "r²SCAN+rVV10": -29.9, "PBEsol": -29.6, "RPBE": -25.3}, {"member": "ε-TaN", "note": "In its lowest form the guest has taken a host atom's site, and pushed that atom out. With vacancies in equilibrium, r²SCAN has at most about 10^-13 of the guests as interstitials at 400 °C. Its own record lists a doubt.", "r²SCAN": -33.9, "r²SCAN+rVV10": -34.3, "PBEsol": -33.1, "RPBE": -31.0}, {"member": "θ-TaN", "note": "In its lowest form the guest has taken a host atom's site, and pushed that atom out. With vacancies in equilibrium, r²SCAN has at most about 10^-27 of the guests as interstitials at 400 °C. Its own record lists a doubt.", "r²SCAN": -47.0, "r²SCAN+rVV10": -47.3, "PBEsol": -46.5, "RPBE": -43.3}, {"member": "NbO-type WN", "note": "In its lowest form the guest has taken a host atom's site, and pushed that atom out. This crystal has empty places, and in the lowest interstitial at least one of its atoms has left its own site, which may take a high barrier. The values assume that such an atom stays near, though it may go off altogether and leave the guest with a vacancy. By the quicker settings, the guest in the undisturbed crystal lies about 4.9 eV higher, and would have a higher solution energy, a stronger binding to vacancies and perhaps a lower barrier, by up to that much. With vacancies in equilibrium, r²SCAN has at most about 10^-3 of the guests as interstitials at 400 °C. Its own record lists a doubt.", "r²SCAN": -47.7, "r²SCAN+rVV10": -46.8, "PBEsol": -42.0, "RPBE": -43.6}], "agreement": {"margin": 0.3, "all methods": {"on_each_member's_sign": {"agree": 11, "disagree": 0}, "on_each_pair's_order": {"agree": 52, "disagree": 2, "too_close_to_tell": 1}}, "r²SCAN+rVV10 against r²SCAN": {"on_each_member's_sign": {"agree": 11, "disagree": 0}, "on_each_pair's_order": {"agree": 53, "disagree": 1, "too_close_to_tell": 1}, "mean_difference": -0.309, "mean_absolute_difference_as_percent_of_the_mean_size": 1.7, "mean_absolute_difference_in_changes_between_members_as_percent_of_their_mean_size": 4.3}, "PBEsol against r²SCAN": {"on_each_member's_sign": {"agree": 11, "disagree": 0}, "on_each_pair's_order": {"agree": 52, "disagree": 2, "too_close_to_tell": 1}, "mean_difference": 0.545, "mean_absolute_difference_as_percent_of_the_mean_size": 3.5, "mean_absolute_difference_in_changes_between_members_as_percent_of_their_mean_size": 12.0}, "RPBE against r²SCAN": {"on_each_member's_sign": {"agree": 11, "disagree": 0}, "on_each_pair's_order": {"agree": 53, "disagree": 0, "too_close_to_tell": 2}, "mean_difference": 2.55, "mean_absolute_difference_as_percent_of_the_mean_size": 8.1, "mean_absolute_difference_in_changes_between_members_as_percent_of_their_mean_size": 9.2}}}]}